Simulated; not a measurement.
{"series": "Crystals of F and Pd", "what_changes": "the composition, and with it the structure", "about": "These values are gathered from the members' own records, and the series may have further members that aren't given here. A pair of members is compared in the methods that have both. The methods disagree on it if two put it in opposite orders, each by more than any stated margin, and it's otherwise too close to tell if one is within that margin. Signs are counted likewise. A percentage is null where the mean size is within the margin. Agreement between methods doesn't show that they're right.", "quantities": [{"quantity": "the static energy of formation from the elements, in eV an atom", "methods_and_checks": ["Plane-wave PAW DFT, with no Hubbard U or spin–orbit coupling. rev-vdW-DF2 made the structures, and the other functionals are single points on those. Each energy had a search for lower electronic states, and is extrapolated to no smearing. optB88-vdW is close kin to rev-vdW-DF2, so their agreement shows little, and RPBE has no dispersion, which leaves layered and molecular crystals strained or unbound. F is counted from the free molecule. This sort of solid hasn't been checked against measurements here."], "members": [{"member": "PdF4 in Fdd2 (43)", "rev-vdW-DF2": -1.25, "r²SCAN+rVV10": -1.393, "optB88-vdW": -1.316, "RPBE": -1.08}, {"member": "PdF3 in R-3c (167)", "rev-vdW-DF2": -1.313, "r²SCAN+rVV10": -1.487, "optB88-vdW": -1.388, "RPBE": -1.159}, {"member": "PdF2 in Pbca (61)", "rev-vdW-DF2": -1.151, "r²SCAN+rVV10": -1.444, "optB88-vdW": -1.249, "RPBE": -1.008}], "agreement": {"margin": 0.01, "all methods": {"on_each_member's_sign": {"agree": 3, "disagree": 0}, "on_each_pair's_order": {"agree": 2, "disagree": 1}}, "r²SCAN+rVV10 against rev-vdW-DF2": {"on_each_member's_sign": {"agree": 3, "disagree": 0}, "on_each_pair's_order": {"agree": 2, "disagree": 1}, "mean_difference": -0.203, "mean_absolute_difference_as_percent_of_the_mean_size": 16.4, "mean_absolute_difference_in_changes_between_members_as_percent_of_their_mean_size": 92.6}, "optB88-vdW against rev-vdW-DF2": {"on_each_member's_sign": {"agree": 3, "disagree": 0}, "on_each_pair's_order": {"agree": 3, "disagree": 0}, "mean_difference": -0.0797, "mean_absolute_difference_as_percent_of_the_mean_size": 6.4, "mean_absolute_difference_in_changes_between_members_as_percent_of_their_mean_size": 19.8}, "RPBE against rev-vdW-DF2": {"on_each_member's_sign": {"agree": 3, "disagree": 0}, "on_each_pair's_order": {"agree": 3, "disagree": 0}, "mean_difference": 0.156, "mean_absolute_difference_as_percent_of_the_mean_size": 12.6, "mean_absolute_difference_in_changes_between_members_as_percent_of_their_mean_size": 16.7}}}]}